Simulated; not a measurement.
{"property": "how strain changes a point defect's energies", "host": "wurtzite GaN", "formula": "GaN", "defect": "Ge on a site of Ga paired with an interstitial N", "symbol": "Ge_Ga–N_i", "method": "Plane-wave PAW DFT, in a supercell of 300 sites with one k-point at Γ, Gaussian smearing of 0.01 eV and no symmetry, at 0 K and without vibrations, dispersion or spin–orbit coupling. Each charge starts from its own lowest site, structure and spin, which a search of many sites, rebonded shapes and random moves had found in r²SCAN and HSE06, without strain and with an older build. HSE06 relaxed the atoms to 0.005 eV/Å without strain, and to 0.01 at each strain of the series. DD-r²SCAN and r²SCAN each moved the atoms again, without strain. Each method has its own lattice and elastic constants, and its cutoff's middle is 510 eV in HSE06, 570 eV in DD-r²SCAN and 570 eV in r²SCAN. DD-r²SCAN is a dielectric-dependent global hybrid on r²SCAN, whose 18.4% of exact exchange is the inverse of r²SCAN's optical permittivity. G₀W₀ gives only the slope of the host's gap, on r²SCAN's orbitals and lattice and among 6×6×2 k-points, and warned that its gap or screening isn't converged. Each relaxed cell was searched for lower electronic states, with an open shell's net spin held. A strained one starts from the unstrained structure and magnetic order, so another form may come lower under strain. Dipoles come from the stress less the perfect supercell's, averaged over the defect's own symmetry. Charged formation energies have Kumagai and Oba's correction, with r²SCAN's static permittivity and its slope in the strain. Their dipoles take the band edge's own slope, in place of the program's estimated offset.", "known_error": "Against measurements, and as a share of their mean size, HSE06 missed the volumes of 12 dopants in Si, Ge, GaAs and diamond by 20% on average, the pressure shifts of 16 levels in Si, Ge, GaAs and InP by 19%, and the traceless dipoles of 6 defects in Si and diamond by 26%, with every clear sign right. Most of those levels' shifts are largely the band's own. No other host was checked, and so no oxide or nitride.", "definitions": "Strain and stress are positive in tension. The conventional cell's a lies along x and its b in the plane of x and y, and tensors are listed as xx, yy, zz, yz, xz and xy. The elastic dipole is minus the formation energy's slope in the strain, with the atoms' chemical potentials fixed. The relaxation volume is that energy's slope in the pressure, where 1 Å³ is 6.24 meV/GPa. It's the crystal's change of volume at a fixed number of sites. An atom's listed neighbours are only its nearest, and may leave out bonds that are over about a tenth longer. A charged defect's values depend on where its electrons go, and have the Fermi level tied to the valence band's top unless they name the conduction band. Where a strain splits either edge, dipoles and slopes take its mean, while the series takes the highest valence state and the lowest conduction one. Under biaxial strain the crystal is a film on the named plane with a free face, and under uniaxial stress a bar along the named direction with free sides, both by linear elasticity. Slopes are for the printed orientation under each equivalent plane or direction. The series takes at each sign the one that lowers the energy most, as if the defect could turn. Each charge is oriented and turned by itself, so the difference of two charges' printed slopes needn't be a level's. The values hold only for the printed form and its copies under the host's symmetry. Any form on an unlike site or along an unlike bond (basal instead of along c, or the reverse) wasn't strained, though it can lie close in energy and have slopes of the other sign.", "notes": ["At the charge +2: In the search this pair lay above its separated parts at every Fermi level, so it isn't bound, and would last only while they can't move.", "At a biaxial strain of -2% in HSE06, the charge 0 may have changed its form, as an atom moved 0.21 Å and its energy is 18 meV higher than the stresses account for."], "host_crystal": {"space_group": "P6_3mc", "a_b_c_Å": {"HSE06": [3.185, 3.185, 5.178], "DD-r²SCAN": [3.171, 3.171, 5.157], "r²SCAN": [3.184, 3.184, 5.184]}, "volume_per_atom_Å3": {"HSE06": 11.37, "DD-r²SCAN": 11.23, "r²SCAN": 11.38}, "bulk_modulus_GPa": {"HSE06": 199, "DD-r²SCAN": 209, "r²SCAN": 196}, "elastic_constants_in_HSE06_GPa": {"C11": 368, "C12": 134, "C13": 96, "C33": 402, "C44": 101, "C66": 117}, "band_gap_eV": {"HSE06": 3.22, "DD-r²SCAN": 3.81, "r²SCAN": 2.37}, "gap_under_pressure_meV_per_GPa": {"HSE06": 38.6, "DD-r²SCAN": 37.6, "r²SCAN": 35.7, "G₀W₀": 46.2}, "dipole_to_add_per_unit_charge_for_the_conduction_band_in_HSE06_eV": [5.9, 5.9, 11.2, 0.0, 0.0, 0.0]}, "states": [{"charge": 2, "net_spin_μB": 2, "structure_in_HSE06": {"point_group_within_0.04_Å": "m", "in_words": "One Ge has 4 N at 1.84 to 1.90 Å, and lies 0.35 Å from a site of Ga, which in the perfect crystal has 4 neighbours at a mean 1.95 Å. One N has 1 N at 1.25 Å and 2 Ga at 1.98 Å, and lies 0.63 Å from a site of N, which in the perfect crystal has 4 neighbours at a mean 1.95 Å. One N has 1 N at 1.25 Å, 1 Ge at 1.90 Å and 1 Ga at 2.01 Å, and lies 0.63 Å from a site of N, which in the perfect crystal has 4 neighbours at a mean 1.95 Å. The host's other largest moves are Ga by 0.35 Å, Ga by 0.35 Å and Ga by 0.31 Å. The largest moments, in μB, are 0.77 on N and 0.66 on N.", "nearest_atoms_Å": ["Ge -0.07 0.04 -1.50", "N 0.46 -0.27 1.14", "N -0.39 0.23 0.37", "N -1.62 0.94 -1.91", "N 0.00 -1.78 -1.81", "N 1.54 0.89 -1.81", "Ga 0.06 -2.15 1.58", "Ga 1.90 1.03 1.58", "Ga -1.85 1.07 1.46"]}, "Bader_charges_and_volumes_in_HSE06": "Ge +2.13 e and 8.3 Å³; N -0.63 e and 10.5 Å³; N -0.72 e and 10.6 Å³; the perfect host's Ga +1.69 e and 9.1 Å³; the perfect host's N -1.69 e and 13.7 Å³", "elastic_dipole_eV": {"HSE06": [18.9, 16.0, 13.4, -1.9, 3.3, -2.5], "DD-r²SCAN": [19.5, 16.6, 13.9, -2.0, 3.4, -2.6], "r²SCAN": [19.5, 16.6, 13.6, -1.9, 3.3, -2.5]}, "relaxation_volume_Å3": {"HSE06": 13.0, "DD-r²SCAN": 12.8, "r²SCAN": 13.5}, "relaxation_volume_with_the_Fermi_level_at_the_conduction_band_Å3": {"HSE06": 25.3, "DD-r²SCAN": 24.8, "r²SCAN": 24.9}, "slopes_of_the_formation_energy": {"meV_per_%_of_biaxial_strain": {"(0 0 1)": {"HSE06": -284, "DD-r²SCAN": -294, "r²SCAN": -297}}, "meV_per_%_of_strain_under_uniaxial_stress": {"[1 0 0], [0 1 0]": {"HSE06": -115, "DD-r²SCAN": -118, "r²SCAN": -120}, "[1 1 0]": {"HSE06": -59, "DD-r²SCAN": -60, "r²SCAN": -62}}}}, {"charge": 1, "net_spin_μB": 1, "structure_in_HSE06": {"point_group_within_0.04_Å": "1", "in_words": "One Ge has 4 N at 1.80 to 1.88 Å, and lies 0.28 Å from a site of Ga, which in the perfect crystal has 4 neighbours at a mean 1.95 Å. One N has 1 N at 1.33 Å and 2 Ga at 1.89 to 1.90 Å, and lies 0.65 Å from a site of N, which in the perfect crystal has 4 neighbours at a mean 1.95 Å. One N has 1 N at 1.33 Å, 1 Ge at 1.80 Å and 1 Ga at 1.91 Å, and lies 0.68 Å from a site of N, which in the perfect crystal has 4 neighbours at a mean 1.95 Å. The largest moments, in μB, are 0.45 on N and 0.27 on N.", "nearest_atoms_Å": ["Ge 0.05 -0.09 -1.45", "N -0.49 0.27 1.14", "N 0.44 -0.19 0.31", "N 1.61 -0.94 -1.96", "N -1.58 -0.89 -1.86", "N -0.03 1.75 -1.85", "Ga -1.89 -0.95 1.49", "Ga -0.07 2.07 1.58", "Ga 1.81 -0.99 1.38"]}, "Bader_charges_and_volumes_in_HSE06": "Ge +2.13 e and 8.3 Å³; N -0.86 e and 10.7 Å³; N -0.99 e and 10.9 Å³", "elastic_dipole_eV": {"HSE06": [19.0, 10.2, 12.9, 4.1, -2.8, -2.4], "DD-r²SCAN": [18.9, 11.1, 13.7, 3.6, -2.9, -2.9], "r²SCAN": [19.5, 10.7, 13.0, 4.0, -2.7, -2.4]}, "relaxation_volume_Å3": {"HSE06": 11.3, "DD-r²SCAN": 11.2, "r²SCAN": 11.8}, "relaxation_volume_with_the_Fermi_level_at_the_conduction_band_Å3": {"HSE06": 17.5, "DD-r²SCAN": 17.2, "r²SCAN": 17.5}, "slopes_of_the_formation_energy": {"meV_per_%_of_biaxial_strain": {"(0 0 1)": {"HSE06": -230, "DD-r²SCAN": -234, "r²SCAN": -240}}, "meV_per_%_of_strain_under_uniaxial_stress": {"[1 0 0]": {"HSE06": -136, "DD-r²SCAN": -131, "r²SCAN": -140}, "[1 1 0]": {"HSE06": -21, "DD-r²SCAN": -19, "r²SCAN": -24}, "[0 1 0]": {"HSE06": -77, "DD-r²SCAN": -87, "r²SCAN": -80}}}}, {"charge": 0, "net_spin_μB": 0, "structure_in_HSE06": {"point_group_within_0.1_Å": "m", "in_words": "One Ge has 4 N at 1.75 to 1.89 Å, and lies 0.21 Å from a site of Ga, which in the perfect crystal has 4 neighbours at a mean 1.95 Å. One N has 1 N at 1.42 Å and 2 Ga at 1.84 Å, and lies 0.71 Å from a site of N, which in the perfect crystal has 4 neighbours at a mean 1.95 Å. One N has 1 N at 1.42 Å, 1 Ge at 1.75 Å and 1 Ga at 1.84 Å, and lies 0.71 Å from a site of N, which in the perfect crystal has 4 neighbours at a mean 1.95 Å.", "nearest_atoms_Å": ["Ge 0.03 -0.02 -1.46", "N -0.45 0.26 1.23", "N 0.42 -0.24 0.23", "Ga -0.14 2.06 1.43", "Ga -1.86 -0.91 1.43", "Ga 1.74 -1.01 1.27", "N 1.57 -0.91 -2.05", "N -0.07 1.81 -1.95", "N -1.60 -0.84 -1.95"]}, "Bader_charges_and_volumes_in_HSE06": "Ge +2.12 e and 8.4 Å³; N -1.16 e and 11.1 Å³; N -1.18 e and 11.2 Å³", "elastic_dipole_eV": {"HSE06": [17.1, 11.6, 12.1, 1.9, -3.3, -4.7], "DD-r²SCAN": [17.6, 12.0, 12.6, 1.9, -3.3, -4.8], "r²SCAN": [17.3, 11.8, 12.2, 1.8, -3.1, -4.8]}, "relaxation_volume_Å3": {"HSE06": 10.9, "DD-r²SCAN": 10.8, "r²SCAN": 11.3}, "slopes_of_the_formation_energy": {"meV_per_%_of_biaxial_strain": {"(0 0 1)": {"HSE06": -229, "DD-r²SCAN": -235, "r²SCAN": -234}}, "meV_per_%_of_strain_under_uniaxial_stress": {"[1 0 0], [0 1 0]": {"HSE06": -114, "DD-r²SCAN": -116, "r²SCAN": -115}, "[1 1 0]": {"HSE06": -5, "DD-r²SCAN": -5, "r²SCAN": -6}}}}], "levels": [{"transition": "(+2/+1)", "above_the_valence_band_eV": {"HSE06": 1.14, "DD-r²SCAN": 1.39, "r²SCAN": 0.64}, "growth_of_its_distance_from_the_valence_band_meV_per_GPa": {"HSE06": -10, "DD-r²SCAN": -10, "r²SCAN": -11}, "growth_of_its_distance_from_the_conduction_band_meV_per_GPa": {"HSE06": 49, "DD-r²SCAN": 48, "r²SCAN": 47}}, {"transition": "(+1/0)", "above_the_valence_band_eV": {"HSE06": 1.8, "DD-r²SCAN": 2.06, "r²SCAN": 1.27}, "growth_of_its_distance_from_the_valence_band_meV_per_GPa": {"HSE06": -2, "DD-r²SCAN": -2, "r²SCAN": -3}, "growth_of_its_distance_from_the_conduction_band_meV_per_GPa": {"HSE06": 41, "DD-r²SCAN": 40, "r²SCAN": 39}}], "agreement_of_the_methods": "Each of the defect's volumes and slopes has 3 methods. Of the 17 that aren't close to zero, they agree on every sign, and their range is a median 5% of the largest size. They agree on the order of the charges' volumes.", "series_in_HSE06": {"hydrostatic_pressure": {"volume_change_%": [-1.5, 0.0, 1.5], "pressure_GPa": [3.09, 0.0, -2.88], "band_gap_eV": [3.341, 3.225, 3.11], "charge_+2": {"change_in_formation_energy_meV": [243, 0, -236], "the_same_at_the_conduction_band_meV": [475, 0, -465], "mean_distance_from_Ge_to_its_4_nearest_N_Å": [1.85, 1.857, 1.865], "mean_distance_from_N_to_its_1_nearest_N_Å": [1.253, 1.254, 1.255]}, "charge_+1": {"change_in_formation_energy_meV": [214, 0, -206], "the_same_at_the_conduction_band_meV": [330, 0, -321], "mean_distance_from_Ge_to_its_4_nearest_N_Å": [1.843, 1.851, 1.858], "mean_distance_from_N_to_its_1_nearest_N_Å": [1.326, 1.328, 1.329]}, "charge_0": {"change_in_formation_energy_meV": [207, 0, -200], "mean_distance_from_Ge_to_its_4_nearest_N_Å": [1.846, 1.854, 1.861], "mean_distance_from_N_to_its_1_nearest_N_Å": [1.413, 1.416, 1.418]}, "(+2/+1)_above_the_valence_band_eV": [1.11, 1.139, 1.169], "(+1/0)_above_the_valence_band_eV": [1.793, 1.8, 1.806]}, "biaxial_strain_on_(0 0 1)": {"strain_%": [-2.0, -1.0, 0.0, 1.0, 2.0], "stress_GPa": [-9.77, -4.71, 0.0, 4.37, 8.4], "volume_change_per_unit_strain": 1.52, "band_gap_eV": [3.321, 3.282, 3.225, 3.094, 2.944], "rise_of_the_valence_top_beyond_its_mean_slope_meV": [15, 4, 0, 62, 137], "charge_+2": {"change_in_formation_energy_meV": [587, 289, 0, -160, -297], "the_same_at_the_conduction_band_meV": [779, 403, 0, -422, -859], "mean_distance_from_Ge_to_its_4_nearest_N_Å": [1.837, 1.847, 1.857, 1.867, 1.877], "mean_distance_from_N_to_its_1_nearest_N_Å": [1.251, 1.253, 1.254, 1.255, 1.256]}, "charge_+1": {"change_in_formation_energy_meV": [461, 231, 0, -169, -327], "the_same_at_the_conduction_band_meV": [557, 288, 0, -300, -608], "mean_distance_from_Ge_to_its_4_nearest_N_Å": [1.83, 1.84, 1.851, 1.861, 1.872], "mean_distance_from_N_to_its_1_nearest_N_Å": [1.326, 1.327, 1.328, 1.328, 1.327]}, "charge_0": {"change_in_formation_energy_meV": [398, 221, 0, -232, -468], "mean_distance_from_Ge_to_its_4_nearest_N_Å": [1.827, 1.842, 1.854, 1.864, 1.875], "mean_distance_from_N_to_its_1_nearest_N_Å": [1.425, 1.416, 1.416, 1.417, 1.419]}, "(+2/+1)_above_the_valence_band_eV": [1.013, 1.081, 1.139, 1.131, 1.109], "(+1/0)_above_the_valence_band_eV": [1.737, 1.79, 1.8, 1.737, 1.659]}, "uniaxial_stress_along_[1 0 0]_unless_another_is_named": {"strain_%": [-1.0, 0.0, 1.0], "stress_GPa": [-3.15, 0.0, 3.02], "volume_change_per_unit_strain": 0.52, "band_gap_eV": [3.206, 3.225, 3.166], "rise_of_the_valence_top_beyond_its_mean_slope_meV": [39, 0, 36], "charge_+2": {"direction": ["[1 1 0]", null, "[1 0 0]"], "change_in_formation_energy_meV": [135, 0, -45], "the_same_at_the_conduction_band_meV": [97, 0, -163], "mean_distance_from_Ge_to_its_4_nearest_N_Å": [1.855, 1.857, 1.861], "mean_distance_from_N_to_its_1_nearest_N_Å": [1.253, 1.254, 1.254]}, "charge_+1": {"direction": ["[1 1 0]", null, "[1 0 0]"], "change_in_formation_energy_meV": [59, 0, -101], "the_same_at_the_conduction_band_meV": [40, 0, -160], "mean_distance_from_Ge_to_its_4_nearest_N_Å": [1.848, 1.851, 1.855], "mean_distance_from_N_to_its_1_nearest_N_Å": [1.327, 1.328, 1.326]}, "charge_0": {"direction": ["[1 1 0]", null, "[1 0 0]"], "change_in_formation_energy_meV": [4, 0, -115], "mean_distance_from_Ge_to_its_4_nearest_N_Å": [1.851, 1.854, 1.858], "mean_distance_from_N_to_its_1_nearest_N_Å": [1.414, 1.416, 1.415]}, "(+2/+1)_above_the_valence_band_eV": [1.064, 1.139, 1.083], "(+1/0)_above_the_valence_band_eV": [1.745, 1.8, 1.786]}}, "run_times": ["HSE06 relaxation and search for lower states of the perfect supercell, in the DFT code (300 atoms): 44 s on one H100.", "HSE06 relaxation and search for lower states, in the DFT code, 3 runs (301 atoms): 50 to 80 s each on one H100.", "HSE06 relaxations and searches for lower states under strain of the perfect supercell, in the DFT code, 4 runs (300 atoms): 83 to 145 s each on one H200.", "HSE06 relaxations and searches for lower states under strain, in the DFT code, 3 runs (301 atoms): 287 to 470 s each on one H100.", "DD-r²SCAN relaxation and search for lower states of the perfect supercell, in the DFT code (300 atoms): 58 s on one H200.", "DD-r²SCAN relaxation and search for lower states, in the DFT code, 3 runs (301 atoms): 73 to 118 s each on one H100.", "r²SCAN relaxation and search for lower states of the perfect supercell, in the DFT code (300 atoms): 103 s on 32 vCPUs (AMD EPYC).", "r²SCAN relaxation and search for lower states, in the DFT code, 3 runs (301 atoms): 95 to 807 s each on 32 vCPUs (AMD EPYC, AMD EPYC 9755, Intel Xeon)."]}